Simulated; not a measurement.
{"formula": "Sr2AtO6H", "space_group": "P1", "property": "effective masses", "method": {"name": "r²SCAN without spin–orbit coupling or phonons, as the bare bands' conductivity masses, averaged over each edge's carriers at 300 K", "program": "The DFT code and BoltzTraP2 26.3.1"}, "notes": ["A carrier's mass is the harmonic mean over directions.", "The distance to the next band is the least at one k-point, among the states within 0.1 eV of the edge.", "Spin–orbit coupling on its heavy atoms can change the masses markedly.", "Coordinates of k are in the reciprocal axes of the conventional cell.", "The remaining notes are on the crystal's structure and ground state.", "Nearly all the compounds of At from which the hull is built are copies of like elements' compounds, so a missing competing phase is likelier than usual.", "Spin–orbit coupling, left out unless a result names it, is strong in At. In our r²SCAN tests it raised four astatides' formation energies by 0.2 eV per At atom, lowered KAtF₄'s by as much, and narrowed the astatides' gaps by up to 0.9 eV.", "The gap in r²SCAN is typically 20 to 30% too narrow, by our tests."], "caution": "Some of these results are doubtful; see the notes after them.", "structure": {"cell": {"a": 5.327, "b": 5.913, "c": 5.922, "alpha": 94.65, "beta": 114.7, "gamma": 116.71}, "sites": [["Sr", "1a", 0, 0, 0], ["Sr", "1a", 0.0453, 0.5734, 0.4699], ["At", "1a", 0.5291, 0.294, 0.7287], ["O", "1a", 0.0577, 0.1368, 0.4746], ["O", "1a", 0.4419, 1.0123, 0.3974], ["O", "1a", 0.4245, 0.9913, 0.8678], ["O", "1a", 0.6151, 0.5834, 0.5695], ["O", "1a", 0.6179, 0.5345, 0.0345], ["O", "1a", 0.9818, 0.3954, 0.8818], ["H", "1a", 0.6369, 1.0143, 0.4232]], "relaxed_in": "r²SCAN", "starting_structure": "a guess, made by putting other elements into another crystal's structure, with its cell estimated from like compounds, by learned potentials and a fit to DFT's volumes"}, "values": {"electron_mass_mₑ": 0.85, "electron_masses_by_direction_mₑ": {"at 11° from c": 0.75, "at 24° from [110]": 0.82, "at 15° from [1−11]": 1.0}, "electron_density_of_states_mass_mₑ": 0.81, "effective_density_of_conduction_states_at_300_K_per_cm3": 1.8e+19, "conduction_bottom_at": "Γ", "distance_to_the_next_conduction_band_eV": 4.32, "hole_mass_mₑ": 7.5, "hole_masses_by_direction_mₑ": {"at 19° from a": 4.7, "at 11° from [110]": 10, "at 11° from the normal to the ab plane": 11}, "hole_density_of_states_mass_mₑ": 10, "effective_density_of_valence_states_at_300_K_per_cm3": 7.9e+20, "valence_top_at": "zone-boundary point k = (0, 0.5, 0)", "distance_to_the_next_valence_band_eV": 0.03}, "ground_state": {"method": "r²SCAN", "program": "dft", "energy_above_hull_meV_per_atom": 58, "magnetic_order": "none"}, "notes_on_the_results": {"notes": ["HSE06 puts the valence top at zone-boundary point k = (0, 0.5, −0.5), so the holes' masses may differ from these."], "on_the_method": {"known_error": "We have no test on bands as narrow as its holes', whose masses depend strongly on the functional, and whose real carriers often hop as small polarons, while in our tests the electrons' masses of 12 semiconductors were 8% off HSE06's."}}, "run_times": {"this_property": ["r²SCAN single point with band energies, 5 runs (10 atoms, 80 k-points): from 10 s (bands at 306 k-points) to 23 s (bands at 320 k-points) on 16 vCPUs, summing to 85 s.", "BoltzTraP2, band interpolation and Boltzmann transport (10 atoms, 4 bands, 733 irreducible k-points): 20 s on 4 vCPUs (AMD EPYC).", "Together these used 24 vCPU-minutes."]}}